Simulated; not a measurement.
{"film": "amorphous In–Zn oxide (In:Zn = 1:2)", "defect": "one added O", "series": "Added O atoms in amorphous In–Zn oxide (In:Zn = 1:2), from site to site", "method": "Plane-wave PAW DFT in our DFT code, at the one k-point (¼, ¼, ¼) and at the film's own fixed lattice. r²SCAN found the structures, with the middle of a smooth cutoff at 330 eV in the searches and then at 540 eV. HSE06, DD-PBE0 and HISS are single points at those structures, at 510 eV. DD-PBE0 has 1/ε∞ = 0.249 of exact exchange, by the film's calculated ε∞, and HISS is a double range-separated hybrid. An even number of electrons was relaxed without spin, and then tested for a lower magnetic state in r²SCAN, but in the hybrids only at a peroxide's saddles with a narrow gap. \"HSE06, relaxed\" is no single point, but has each structure converged again in HSE06. At each charge DFT relaxed starting structures about the site. Where a first round of those gave a form of the wanted sort, with an even number of electrons, a learned potential proposed more. The lowest form of that sort was taken, which needn't be the lowest in the cell. Where hops were searched, it then settled, step by step, into any lower minimum that it reaches with its charge kept, either over less than 0.2 eV or, if that minimum is no hop away, by a way no higher than its lowest hop. The film wasn't annealed about it. At −2 the added O is an oxide ion like the rest, and is taken to be the one that is left over when all O are matched to the perfect film's sites by the least movement. At 0 two O are bonded, as a peroxide. The first starts lay within about 3.5 Å of the chosen O, and were followed wherever they relaxed to. The charge −1, which has one hole within 4.2 Å of the added O, was searched from their forms. A single hole counts as trapped if two atoms have at least 0.45 of its spin in r²SCAN, by Hirshfeld's moments. r²SCAN tends to spread a hole, and to distort the film too little about it. It may find none where a hybrid would, and the hybrids' single points may bind one too weakly. That, or a missed form, would make the correlation energy U too low. So a hole was also relaxed in HSE06 directly, with the metals pushed back from one O near the defect, and the spin set there. It began from r²SCAN's lowest minimum, or from the form with no hole, and r²SCAN's starts may include its result. In \"HSE06, relaxed\", levels and comparisons between sites take the lower of the two forms, unless that hole went over 4.2 Å away. Where it's over 0.1 eV the lower, those comparisons leave out the other methods' values that involve this charge, as a film's means always do. They leave out those values in every method where HSE06's hole didn't stay at the defect, and r²SCAN's lies over 0.2 eV above one that spread or went elsewhere. A hop moves the defect by over 1.5 Å, or changes which anions are bonded to each other. It keeps its charge all the way, and in r²SCAN has a barrier back of at least 0.15 eV. Ways on which the charge leaves for a band weren't aimed at, and don't count. An oxide ion often moves by pushing on the next, so any O within 3 Å of it may make that move. But where the spare's own place moves no more than 1.5 Å, it's called a rearrangement, and isn't ranked among the ion's hops. A peroxide's paths were searched without spin, so a lower one on which its two holes part would be missed. A hop's barrier is r²SCAN's highest saddle over the start, with no zero-point energy or correction for images. Where it has several, those within 0.1 eV of that one were tested too, and some lower ones, as where its prefactor is large. So was every saddle at which a peroxide's bond is over 1.6 Å long, or shared with a third O, as the hybrids raise those. Its rate adds the waiting time over any of them that lengthens the wait by a quarter or more in some method. An untested one may still be the slowest. A rate is along that one way, and counts no time in any minimum but the start. A hop's end may fall further. A single hop may be undone, so these aren't the activation energies of diffusion. Climbing-image nudged elastic bands (NEBs) ran towards the likeliest neighbouring minima. A saddle was sought at each hump, and any that converged was relaxed down both sides, until saddles, or NEBs with no hump, joined the two ends, or a few rounds had run. The lowest hops found are given, with each sort of end in turn. Rates are from harmonic transition-state theory with quantum modes and no thermal expansion, times Skodje and Truhlar's tunnelling factor for a parabolic barrier. A prefactor is one saddle's rate divided by exp(−barrier/kT), so it includes the zero-point energy, which the barrier leaves out. Every method's rate has r²SCAN's prefactor, in which any other mode within 15 cm⁻¹ of zero counts as 15. The modes are the whole cell's, at the lower cutoff. Structures and charges are r²SCAN's. A way that was still unjoined after a few rounds of NEBs was dropped, unless those put it under every joined hop, in which case more were run. In, Ga and Zn count as bonded to O, F or N within 2.65, 2.35 and 2.5 Å, and to Cl within 0.35 more. Two anions are bonded within 2.1 Å, or 2.3 with Cl. A metal's count of O leaves out an added O₂. Its bond to O is broken or made if it passes that length by 0.15 Å on both sides.", "film's_making": "The film is modelled by 7 cubic, periodic and stoichiometric cells of 156 atoms, with no surface and no hydrogen of their own. A learned potential cooled each from a melt, at 10 K/ps from 1,900 to 700 K, at no pressure. 1 more of this film's cells was dropped for beginning to crystallise. r²SCAN relaxed the cells to zero pressure, though a cube keeps a shear stress of about 1 GPa, and aged them: it put a vacancy (neutral, and +2) or a proton at each O, or a hydride beside each metal atom, relaxed, undid that and relaxed again, and kept any form that was over 0.04 eV lower with no O–O or metal–metal bond. A wider search can still find lower ones. A sputtered or ALD film isn't made so, and its structure may differ.", "known_errors": "At 14 sites of seven such defects in two compositions, r²SCAN's search was repeated with about twice the starts and paths. Two, of F and Cl in an O's place, found lower starts and hadn't ended. Of the others' 14 lowest barriers, eight stayed within 0.05 eV, and six fell, by 3 to 23%, so a lower hop is often missed. Converged again in cells four times as large, in r²SCAN at the lower cutoff, 13 barriers moved by 0.06 eV (root mean square; 4% of their mean), and one of them by about 20%. Another, which moves 26 atoms, didn't converge there. At the same structures, 94 r²SCAN barriers, none of them O₂'s, differed in VASP by 0.05 eV (root mean square; 4% of their mean), and the oxide ion's by 9%. Against the RPA at the same structures, 131 barriers of F, Cl, N₂ and the oxide ion differed by 8% in r²SCAN, 4% in HSE06, 5% in DD-PBE0 and 14% in HISS (root mean squares, over their mean of 1.3 eV). But 31 of a peroxide were on average 5% under the RPA's in r²SCAN, and 28% over it in HSE06, 33% in DD-PBE0 and 55% in HISS. These defects' prefactors weren't tested, and nor was the harmonic approximation.", "lab_check": "We know of no measured barrier or rate that is surely this defect's, so these values are unchecked.", "cell": {"atoms": "In24 Zn48 O84", "side_Å": 12.44, "film's_density_g/cm³": 6.17}, "site": "cell 3, site 97, an O that was chosen at random, apart from its cell's others", "charges": [{"charge": "−2", "start": {"it_is": "an oxide ion", "its_anions": [{"atom": "O", "its_metals_(and_how_many_O_each_has)": "Zn at 2.02 Å (5 O), Zn at 2.06 Å (5 O), Zn at 2.10 Å (5 O), In at 2.26 Å (6 O)", "Bader_charge_e": -1.28}]}, "other_charges'_lowest_forms,_with_electrons_at_the_conduction_edge": {"0": {"away_Å": 5.5, "over_this_start,_with_that_move_but_no_barrier_eV": {"r²SCAN": 1.42, "HSE06": 1.74, "DD-PBE0": 2.35, "HISS": 2.53, "HSE06, relaxed": 1.82}}, "−1": {"away_Å": 0.4, "over_this_start,_with_that_move_but_no_barrier_eV": {"HSE06, relaxed": 1.17}}}, "search": "22 relaxations at neighbouring places, 17 NEBs and 15 saddles, some of which may be the same, with some steps of its lowest way taken from another search in this cell, whose relaxations and NEBs aren't in these counts", "hops": [{"hop": "the spare oxide ion moves on", "the_spare's_place_moves,_whichever_O_takes_it,_by_Å": 7.57, "saddles_on_the_way": 2, "film's_change": {"furthest_move": "O by 2.31 Å", "move_over_0.5_Å": "3 O and 2 Zn", "bonds_broken": "3 In–O and 5 Zn–O", "bonds_made": "2 In–O and 3 Zn–O"}, "saddle": {"its_unstable_mode_moves_most": "Zn", "moving_O's_metals": "Zn at 1.90 Å (5 O), Zn at 2.00 Å (5 O), Zn at 2.17 Å (4 O), Zn at 2.35 Å (4 O)", "atoms_within_3.5_Å_of_the_moving_O_xyz": "O 0.00 0.00 0.00; Zn 1.68 0.51 0.73; Zn -1.44 -1.11 0.84; Zn 1.15 -1.73 -0.63; Zn -0.67 2.23 -0.38; O -2.07 -1.36 -1.11; Zn 0.81 0.77 -2.48; O 2.08 1.48 -1.19; O -0.98 1.60 -2.21; O 2.01 -1.93 1.05; O -0.73 -0.79 2.81; O 1.15 -1.10 -2.63; Zn -0.61 -1.82 -2.42; In -2.80 0.62 -1.58; O 1.71 1.64 2.35; O -2.57 2.15 0.22", "imaginary_wavenumber_cm⁻¹": 78}, "end": {"it_is": "an oxide ion", "its_anions": [{"atom": "O", "its_metals_(and_how_many_O_each_has)": "Zn at 1.91 Å (5 O), Zn at 1.94 Å (4 O), Zn at 1.95 Å (5 O)", "Bader_charge_e": -1.29}]}, "end_over_the_start_eV": {"r²SCAN": 0.8, "HSE06": 0.85, "DD-PBE0": 0.85, "HISS": 0.81, "HSE06, relaxed": 0.85}, "barrier_eV": {"r²SCAN": 1.13, "HSE06": 1.19, "DD-PBE0": 1.2, "HISS": 1.21, "HSE06, relaxed": 1.19}, "barrier's_range_across_methods": {"eV": 0.08, "percent_of_their_mean": 6}, "zero-point_change_eV": 0.01, "rates": {"100 °C": {"prefactor_THz": 7.9, "log10_of_the_rate_per_second": {"r²SCAN": -2.4, "HSE06": -3.2, "DD-PBE0": -3.2, "HISS": -3.5, "HSE06, relaxed": -3.2}, "range_in_decades": 1.0}, "250 °C": {"prefactor_THz": 8.7, "log10_of_the_rate_per_second": {"r²SCAN": 2.0, "HSE06": 1.4, "DD-PBE0": 1.4, "HISS": 1.3, "HSE06, relaxed": 1.5}, "range_in_decades": 0.7}, "400 °C": {"prefactor_THz": 9.0, "log10_of_the_rate_per_second": {"r²SCAN": 4.5, "HSE06": 4.0, "DD-PBE0": 4.0, "HISS": 3.9, "HSE06, relaxed": 4.0}, "range_in_decades": 0.6}}, "notes": ["At the end, in r²SCAN, the highest filled level lies over the conduction edge or within 0.3 eV of it, so in a larger cell the band may take its electrons."]}, {"hop": "the spare oxide ion moves on", "the_spare's_place_moves,_whichever_O_takes_it,_by_Å": 2.83, "saddles_on_the_way": 1, "film's_change": {"furthest_move": "O by 2.83 Å", "move_over_0.5_Å": "3 O and 1 Zn", "bonds_broken": "1 In–O and 3 Zn–O", "bonds_made": "3 In–O and 1 Zn–O"}, "saddle": {"its_unstable_mode_moves_most": "O", "moving_O's_metals": "In at 2.12 Å (6 O), In at 2.14 Å (6 O), Zn at 2.29 Å (5 O), In at 2.44 Å (7 O)", "atoms_within_3.5_Å_of_the_moving_O_xyz": "O 0.00 0.00 0.00; In -0.45 2.06 -0.25; In -1.48 -1.17 -1.01; Zn 1.08 -1.95 0.51; In -0.97 -0.38 2.20; O -0.96 -2.16 0.85; Zn 2.32 0.45 -0.96; O -1.75 0.91 -1.70; O 2.48 -0.65 0.74; O 1.71 2.07 -0.01; O -0.51 1.73 2.01; O 0.41 -2.52 -1.33; In 1.86 1.15 1.90; O 1.04 -0.23 3.28", "imaginary_wavenumber_cm⁻¹": 120}, "end": {"it_is": "an oxide ion", "its_anions": [{"atom": "O", "its_metals_(and_how_many_O_each_has)": "In at 2.11 Å (6 O), In at 2.14 Å (6 O), In at 2.24 Å (6 O), Zn at 2.25 Å (5 O)", "Bader_charge_e": -1.3}]}, "end_over_the_start_eV": {"r²SCAN": 1.07, "HSE06": 1.12, "DD-PBE0": 1.12, "HISS": 1.14}, "barrier_eV": {"r²SCAN": 1.48, "HSE06": 1.57, "DD-PBE0": 1.57, "HISS": 1.68, "HSE06, relaxed": 1.57}, "barrier's_range_across_methods": {"eV": 0.2, "percent_of_their_mean": 13}, "zero-point_change_eV": 0.0, "rates": {"100 °C": {"prefactor_THz": 3.1, "log10_of_the_rate_per_second": {"r²SCAN": -7.5, "HSE06": -8.7, "DD-PBE0": -8.7, "HISS": -10.2, "HSE06, relaxed": -8.7}, "range_in_decades": 2.7}, "250 °C": {"prefactor_THz": 3.2, "log10_of_the_rate_per_second": {"r²SCAN": -1.7, "HSE06": -2.6, "DD-PBE0": -2.6, "HISS": -3.7, "HSE06, relaxed": -2.6}, "range_in_decades": 2.0}, "400 °C": {"prefactor_THz": 3.2, "log10_of_the_rate_per_second": {"r²SCAN": 1.4, "HSE06": 0.8, "DD-PBE0": 0.8, "HISS": -0.1, "HSE06, relaxed": 0.8}, "range_in_decades": 1.5}}, "notes": ["At the end, relaxing in HSE06 led to another structure, with a move of 1.1 Å, so that has no value."]}], "barriers_of_the_other_hops_that_were_found,_in_r²SCAN_at_the_lower_cutoff_eV": [1.5, 1.75, 2.09], "notes": ["In relaxed HSE06, another charge's lowest form lies under the top of every hop that was found, so it may sooner change its charge. Doing so in place may take more."]}, {"charge": "0", "start": {"it_is": "a peroxide ion", "bonds": ["O–O at 1.479 Å"], "its_anions": [{"atom": "O", "its_metals_(and_how_many_O_each_has)": "Zn at 2.01 Å (4 O), In at 2.17 Å (6 O), In at 2.37 Å (6 O)", "Bader_charge_e": -0.72}, {"atom": "O", "its_metals_(and_how_many_O_each_has)": "In at 2.22 Å (6 O), In at 2.23 Å (6 O)", "Bader_charge_e": -0.7}]}, "other_charges'_lowest_forms,_with_electrons_at_the_conduction_edge": {"−1": {"away_Å": 5.4, "over_this_start,_with_that_move_but_no_barrier_eV": {"HSE06, relaxed": -0.65}}, "−2": {"away_Å": 5.5, "over_this_start,_with_that_move_but_no_barrier_eV": {"r²SCAN": -1.42, "HSE06": -1.74, "DD-PBE0": -2.35, "HISS": -2.53, "HSE06, relaxed": -1.82}}}, "search": "36 relaxations at neighbouring places, 15 NEBs and 18 saddles, some of which may be the same", "hops": [{"hop": "the O–O bond passes to another pair of O", "saddles_on_the_way": 1, "film's_change": {"furthest_move": "O by 2.12 Å", "move_over_0.5_Å": "2 O", "bonds_broken": "2 In–O and 1 Zn–O", "bonds_made": "1 In–O and 2 Zn–O"}, "saddle": {"its_unstable_mode_moves_most": "O", "bonds": ["O–O at 1.876 Å", "O–O at 2.059 Å"], "its_anions": [{"atom": "O", "its_metals_(and_how_many_O_each_has)": "Zn at 2.12 Å (5 O), In at 2.15 Å (6 O), In at 2.32 Å (6 O)", "Bader_charge_e": -1.03}, {"atom": "O", "its_metals_(and_how_many_O_each_has)": "Zn at 2.04 Å (4 O), Zn at 2.16 Å (5 O), Zn at 2.22 Å (6 O), In at 2.45 Å (6 O)", "Bader_charge_e": -1.09}, {"atom": "O", "its_metals_(and_how_many_O_each_has)": "Zn at 2.09 Å (5 O), Zn at 2.11 Å (5 O), Zn at 2.45 Å (6 O)", "Bader_charge_e": -0.7}], "moving_O's_metals": "Zn at 2.09 Å (5 O), Zn at 2.11 Å (5 O), Zn at 2.45 Å (6 O)", "atoms_within_3.5_Å_of_the_moving_O_xyz": "O 0.00 0.00 0.00; O 0.65 1.41 1.06; O -0.51 -1.51 -1.30; Zn -0.43 0.54 -1.97; Zn 1.98 0.61 -0.38; Zn -1.63 -1.72 0.60; In 1.17 -1.17 2.33; O 2.66 -0.68 0.88; O 1.58 0.04 -2.42; O -0.91 -1.01 2.57; In -1.72 0.91 2.17; O -2.92 -0.22 0.72; O -0.43 2.50 -1.84; In -0.09 3.18 0.08; O -2.12 2.50 0.83; Zn -2.42 -1.45 -2.00", "imaginary_wavenumber_cm⁻¹": 297}, "end": {"it_is": "a peroxide ion", "bonds": ["O–O at 1.511 Å"], "its_anions": [{"atom": "O", "its_metals_(and_how_many_O_each_has)": "Zn at 2.18 Å (4 O), In at 2.29 Å (6 O), In at 2.41 Å (6 O)", "Bader_charge_e": -0.74}, {"atom": "O", "its_metals_(and_how_many_O_each_has)": "Zn at 2.02 Å (5 O), Zn at 2.14 Å (5 O)", "Bader_charge_e": -0.71}]}, "end_over_the_start_eV": {"r²SCAN": -0.16, "HSE06": -0.16, "DD-PBE0": -0.16, "HISS": -0.13, "HSE06, relaxed": -0.16}, "barrier_eV": {"r²SCAN": 0.88, "HSE06": 1.26, "DD-PBE0": 1.27, "HISS": 1.62, "HSE06, relaxed": 1.25}, "barrier's_range_across_methods": {"eV": 0.74, "percent_of_their_mean": 59}, "zero-point_change_eV": -0.09, "rates": {"100 °C": {"prefactor_THz": 510.0, "log10_of_the_rate_per_second": {"r²SCAN": 2.8, "HSE06": -2.3, "DD-PBE0": -2.5, "HISS": -7.1, "HSE06, relaxed": -2.1}, "range_in_decades": 9.9}, "250 °C": {"prefactor_THz": 360.0, "log10_of_the_rate_per_second": {"r²SCAN": 6.1, "HSE06": 2.5, "DD-PBE0": 2.3, "HISS": -1.0, "HSE06, relaxed": 2.6}, "range_in_decades": 7.1}, "400 °C": {"prefactor_THz": 320.0, "log10_of_the_rate_per_second": {"r²SCAN": 7.9, "HSE06": 5.1, "DD-PBE0": 5.0, "HISS": 2.4, "HSE06, relaxed": 5.2}, "range_in_decades": 5.5}}}], "barriers_of_the_other_hops_that_were_found,_in_r²SCAN_at_the_lower_cutoff_eV": [1.21, 1.36, 1.43, 1.55, 1.67, 1.98], "notes": ["r²SCAN's search also met a minimum 0.54 eV under the start, with the defect 3.3 Å away and 1 of the atoms moved by over 0.5 Å.", "In r²SCAN, HSE06, DD-PBE0, HISS and relaxed HSE06, another charge's lowest form lies under the top of every hop that was found, so it may sooner change its charge in a film that has free electrons. Doing so in place may take more."]}], "note_on_the_runs": "A run of rough relaxations has up to four, with the time of all and the steps of the longest.", "run_times": ["rough r²SCAN relaxations of a search, in our DFT code, 15 runs (157 atoms): 310 to 1,694 s each on 4 vCPUs (AMD EPYC, AMD EPYC 9755, Intel Xeon).", "rough r²SCAN bands, with their saddles and descents, in our DFT code, 32 runs (157 atoms): 368 to 3,740 s each on 4 vCPUs (AMD EPYC, AMD EPYC 9755, Intel Xeon).", "r²SCAN saddle search and single point, in our DFT code, 3 runs (157 atoms): 213 to 374 s each on 8 vCPUs (AMD EPYC 9755, Intel Xeon).", "single points in HSE06, DD-PBE0, HISS, with the search for lower states, in our DFT code, 5 runs (157 atoms): 35 to 55 s each on one H100.", "HSE06 saddle search and single point, in our DFT code, 3 runs (157 atoms): 24 to 59 s each on one H100.", "r²SCAN relaxation and single point, in our DFT code, 3 runs (157 atoms): 168 to 456 s each on 8 vCPUs (AMD EPYC, Intel Xeon).", "single points in HSE06, DD-PBE0, HISS, with the search for lower states, in our DFT code (157 atoms): 1,130 s on 16 vCPUs (Intel Xeon).", "HSE06 relaxation and single point, in our DFT code (157 atoms): 678 s on 16 vCPUs (Intel Xeon).", "the whole cell's rough r²SCAN force constants, by finite differences, in our DFT code, 5 runs (157 atoms): 138 to 184 s each on one H100.", "HSE06 relaxation and single point, in our DFT code, 2 runs (157 atoms): 21 to 22 s each on one H100."]}